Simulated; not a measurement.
{"property": "nucleation of a metal on a surface: a small cluster, flat against heaped", "metal": "Ru", "atoms": 3, "substrate": "Ta(110)", "series": ["Ru clusters on Ta(110), by the number of atoms", "Clusters of 3 atoms on Ta(110), by the metal", "Clusters of 3 Ru atoms, by the substrate"], "slab": "The slab was cut from the bulk crystal, and its lowest 48 atoms are held. Its cell has 96 atoms.", "method": "Plane-wave PAW DFT, with a dipole correction, a 3×3 k-mesh and 0.15 eV of Gaussian smearing, from which the energies are extrapolated to none. r²SCAN+rVV10 (cutoff 450 eV) chose the structures. RPBE (420 eV) and PBEsol (420 eV) relaxed those again wherever they give a value, with no wider search. Each of these has its own lattice constant. In the DFT code each final energy had a search for lower electronic states with collinear spins, which doesn't try every magnetic order. There is no spin–orbit, zero-point or thermal term, and no vibrations were calculated. The free atom is in each method's lowest state, which needn't be the real atom's.", "search": "The learned potentials PET-MAD-S v1.6.0 and PET-OMat-S v1.0.0 (with D3) relaxed 200 random, grown and altered starts, and any that split or came within 4.3 Å of its periodic image was dropped. r²SCAN+rVV10 at 450 eV on a 2×2 k-mesh shifted off Γ began to relax 8 of their low structures, and went on with 4, of which 2 had the full settings. A potential also chose some of the relaxations' steps, but every structure here ends on DFT's own forces (at most 0.06 eV/Å, or 0.08 in the other relaxed methods).", "definitions": "A cluster is heaped if an atom sits on top of others, or stands over 1.2 Å above one and clearly further from the slab, so an upright one counts. Any other is called flat, and can be tilted, puckered or even three-dimensional. Either may be a saddle. One under which a bond of the slab has parted counts apart, as reacted. Reactions, alloying and defects weren't searched for. But for their difference, the energies are of the lower of flat and heaped, and a positive binding is a gain.", "known_errors": "This method missed our own marks against measurements. In r²SCAN+rVV10, dimers' binding on metals had a median error of 47% (0.09 eV; always guessing the measured median gives 34%), too strong in 6 of 14, with the right sign in 10 of 11 changes over 0.1 eV. Lone atoms' binding, nearly all on metals, had a median error of 26% (0.53 eV; always guessing the measured median gives 15%), too strong in 21 of 26, with the right sign in 48 of 62 changes over 0.1 eV. Whether the flat cluster of six is the lower gave the observed wetting in 50 of 59 pairs, and wrongly said 'wets' in 9 and 'does not wet' in 0, while guessing that metals alone are wetted gets 50. No nitride, silica or passivated face was among these. A search of twice the effort from another seed, on 25 random pairs of this sort, ended over 0.1 eV lower for 8 of 129 structures and as much higher for 1 (by at most 1.2 eV, or 11% of that one's binding against free atoms). It found 6 forms that the first hadn't, and missed 3. With a denser mesh (and a metal one layer thicker) or a wider sheet, the binding per atom of 12 clusters of four against free atoms moved by at most 0.09 eV (2%). Heaped less flat moved by at most 0.11 eV (10% of its mean size), but for one case whose new search missed the lowest heap, by 2.0 eV.", "energies_eV": {"binding per atom, against lone adatoms": {"r²SCAN+rVV10": -0.13, "RPBE": -0.15, "PBEsol": -0.07}, "binding of the last atom, against a lone adatom": {"r²SCAN+rVV10": -0.14, "RPBE": -0.17, "PBEsol": -0.02}, "energy per atom over the bulk metal": {"r²SCAN+rVV10": -0.1, "RPBE": -0.28, "PBEsol": 0.11}, "binding per atom, against free atoms": {"r²SCAN+rVV10": 6.77, "RPBE": 6.26, "PBEsol": 7.66}}, "agreement_on_the_sign": {"binding per atom, against lone adatoms": "all 3 methods agree"}, "forms_not_found": {"heaped": "The potentials' search gave no heaped structure, so DFT tried none."}, "structures_in_r²SCAN+rVV10": {"surface_cell_ang": [[11.41, -8.07], [7.61, 10.76]], "flat": {"shape": "a line", "raised_atoms": 0, "distances_between_neighbours_ang": [2.9, 2.91], "each_atom's_nearest_in_the_slab_ang": ["Ta 2.41, Ta 2.42", "Ta 2.41, Ta 2.42", "Ta 2.41, Ta 2.41"], "heights_over_the_clean_slab's_highest_atom_but_H_ang": [1.77, 1.77, 1.79], "largest_move_of_a_slab_atom_but_H_ang": 0.12, "bader_charge_e": -2.56, "atoms'_Hirshfeld_moments_muB": [0.0, 0.0, 0.0], "moment_of_the_cell_muB": 0.0, "work_function_eV": 4.64, "binding_within_the_cluster_lifted_off_and_frozen_eV": 2.75, "binding_of_that_frozen_cluster_to_the_slab_eV": 17.58, "distance_to_its_periodic_image_ang": 9.8, "atoms_from_its_middle_ang": ["Ru -2.90 0.00 -0.01", "Ru 2.91 0.00 -0.01", "Ru 0.00 0.00 0.01"], "nearest_slab_atoms_ang": ["Ta -1.92 1.36 -1.73", "Ta 1.93 -1.36 -1.73", "Ta -0.95 -1.37 -1.73", "Ta 0.96 1.36 -1.73", "Ta 3.82 1.36 -1.79", "Ta -3.82 -1.36 -1.79", "Ta -4.78 1.33 -1.66", "Ta 4.79 -1.33 -1.66"]}}, "lone_adatom": {"binding_against_the_free_atom_eV": {"r²SCAN+rVV10": 6.91, "RPBE": 6.41, "PBEsol": 7.73}, "in_r²SCAN+rVV10": {"each_atom's_nearest_in_the_slab_ang": ["Ta 2.41, Ta 2.41"], "heights_over_the_clean_slab's_highest_atom_but_H_ang": [1.69], "largest_move_of_a_slab_atom_but_H_ang": 0.11, "bader_charge_e": -1.0, "atoms'_Hirshfeld_moments_muB": [0.0], "moment_of_the_cell_muB": 0.0, "work_function_eV": 4.81}}, "free_atom's_unpaired_electrons": {"r²SCAN+rVV10": 4.0, "RPBE": 4.0, "PBEsol": 4.0}, "bulk_metal_cohesive_energy_eV": {"r²SCAN+rVV10": 6.67, "RPBE": 5.98, "PBEsol": 7.77}, "clean_slab_in_r²SCAN+rVV10": {"work_function_eV": 4.99}, "other_runs": "Those of the lone adatom, the clean slab and the other references are in this pair's record of two atoms, and each smaller cluster's in its own.", "run_times": ["search for a cluster's structures on the learned potential PET-MAD-S v1.6.0 (99 atoms): 446 s on 8 vCPUs (AMD EPYC).", "search for a cluster's structures on the learned potential PET-OMat-S v1.0.0 (99 atoms): 317 s on 8 vCPUs (AMD EPYC).", "r²SCAN+rVV10 points of a first look at a cluster (first steps chosen on PET-MAD-S v1.6.0, corrected to them), in the DFT code, 3 runs (99 atoms): 465 to 547 s each on 32 vCPUs (AMD EPYC, Intel Xeon).", "r²SCAN+rVV10 points of a first look at a cluster (first steps chosen on PET-OMat-S v1.0.0, corrected to them), in the DFT code, 4 runs (99 atoms): 459 to 688 s each on 32 vCPUs (AMD EPYC, Intel Xeon).", "r²SCAN+rVV10 points of a first look at a cluster (first steps chosen on PET-MAD-S v1.6.0, corrected to them), in the DFT code (99 atoms): 1,076 s on 16 vCPUs (AMD EPYC).", "r²SCAN+rVV10 points that relax a cluster (first steps chosen on PET-MAD-S v1.6.0, corrected to them), in the DFT code, 2 runs (99 atoms): 637 to 715 s each on 8 vCPUs (AMD EPYC).", "r²SCAN+rVV10 points that relax a cluster, with the search for lower states (first steps chosen on PET-MAD-S v1.6.0, corrected to them), in the DFT code, 2 runs (99 atoms): 1,456 to 1,873 s each on 32 vCPUs (AMD EPYC).", "RPBE points that relax a cluster, with the search for lower states (first steps chosen on PET-MAD-S v1.6.0, corrected to them), in the DFT code (99 atoms): 509 s on 32 vCPUs (AMD EPYC).", "PBEsol points that relax a cluster, with the search for lower states (first steps chosen on PET-MAD-S v1.6.0, corrected to them), in the DFT code (99 atoms): 475 s on 32 vCPUs (AMD EPYC).", "r²SCAN+rVV10 single points of a cluster lifted off its slab, with the search for lower states, in the DFT code (3 atoms): 458 s on 8 vCPUs (AMD EPYC)."]}